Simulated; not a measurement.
{"capacitor": "A film of polar (Pca2₁) HfO₂ (111), 6 cation planes thick, at the polar bulk's lattice, between Ru(0001) electrodes, polarised upwards, with one O vacancy just under cation plane 3 (by its place in the cubic fluorite), on a site that is threefold in the bulk", "model": "It's a periodic stack at 0 K, which starts as one domain with abrupt, coherent interfaces, though the search may move their outermost anions. One slab of the electrode joins the film's top to the next image's bottom, which shorts the capacitor. The cell's area is 44.9 Å², each plane has 4 of the film's cations, and the electrodes are strained onto it. Unless a change is named, the film starts stoichiometric, with each face ending in a whole plane of O, one for each outermost cation. Its polar axis is at about 55° to its normal. Polarisation is counted from the cubic fluorite's, with every O kept between its two planes of cations.", "method": "Plane-wave PAW DFT in VASP 6.6.1 at 520 eV, with 4 irreducible k-points, Gaussian smearing of 0.15 eV and no spin. For each face the learned potential PET-MAD proposed structures, from a basin-hopping search of the registry and the outermost atoms' places, at one orientation of the electrode. Where it found several low ones, they were ranked by three DFT steps each, in a film of 4 cation planes whose middle was held as in the bulk. The whole stack's atoms and its third cell vector were then relaxed in r²SCAN+rVV10, with PET-MAD proposing the steps. Every other method is a single point on that structure. In that relaxed stack PET-MAD tried 2 anions to take. After three DFT steps its best starts had 0.02 eV, 0.11 eV and 0.00 eV (from the unrelaxed site) over the one that was relaxed in r²SCAN+rVV10, as a neutral cell. The defect repeats every 45 Å² (2.2×10¹⁴ cm⁻²), with its nearest image 7.1 Å away. A defect can trade electrons with the electrodes, and a charged one is then a sheet of charge, which can cost more than a dilute one would. The O goes to O₂ at 0 K, with no zero-point energy or correction of the molecule's binding. Where atoms took each other's sites, the defect is given where it ended. The emptied site is carried with the cation planes beside it. The bands' shifts are those of the electrostatic potential at the cations. A barrier is the distance from the Fermi level to the film's band edge, extrapolated to its outermost cations along the straight line of the electrostatic potential at its middle's atoms, whose slope is the field. In a polar (001) fluorite that line is fitted with a tail from each face, which falls to 31% a plane, so its field is the one that the middle would have without the faces' distortions. r²SCAN+rVV10's edges are those of a crystal that repeats the film's middle, on a Γ-centred mesh and without spin–orbit coupling. A layer's offset is null where it lacks a fifth or more of the bulk's anions.", "known_errors": "These energies have no measured values to be checked against. Faces of nearly the same energy can have very different barriers, and the search can miss a lower one. Between HfO₂, Hf₀.₅Zr₀.₅O₂ and ZrO₂ on one electrode, beyond the usual shift between those films, 30% of the barriers differed by over 0.25 eV (14% of their mean), and the worst by 2.5 eV, which can reverse the change on switching. So such a difference may come from the face that was found, and not from the film or electrode.", "numerical_checks": "The relaxation took 8 DFT points, and left a largest force of 0.023 eV/Å. A single point with spin gave no converged result.", "the_film's_bulk": {"lattice": "stress-free", "atoms_in_its_cell": 12, "that_cell's_r²SCAN+rVV10_edges_A": [5.221, 5.012, 5.035], "angles_deg": [90.0, 90.0, 90.0], "gaps_eV": {"r²SCAN+rVV10": 4.95, "PBEsol": 4.36, "LDA": 4.28, "RPBE": 4.54, "TASK": 5.82, "HSE06": 6.12}, "the_polar_phase's_r²SCAN+rVV10_polarisation_across_the_film_uC_per_cm2": 32.0, "its_PBEsol_optical_permittivity": 5.09}, "the_electrodes": {"crystal": "hcp Ru", "face": "Ru(0001)", "r²SCAN+rVV10_bulk_a_b_c_A": [2.699, 2.699, 4.255], "principal_strains_to_fit_the_film_percent": [2.1, -0.5], "atomic_planes": 6, "atoms_in_its_first_plane": {"Ru": 7}}, "energy_to_make_it_eV": {"r²SCAN+rVV10": 6.89, "PBEsol": 6.27, "LDA": 6.72, "RPBE": 5.83, "the_methods_agree_in_sign": "yes", "PBEsol_on_a_finer_k-mesh": 6.28}, "without_the_defect": {"outcome": "It stays polar, with 108% of the bulk's polarisation across its middle.", "r²SCAN+rVV10_barriers_at_the_bottom_and_top_eV": {"for_electrons": [2.12, 2.32], "for_holes": [2.83, 2.62]}, "r²SCAN+rVV10_upward_field_MV_per_cm": 1.4}, "r²SCAN+rVV10_surroundings": {"the_emptied_site": {"height_above_the_bottom_cation_plane_A": 4.67, "its_nearest_atoms_before_A": "Hf 2.02; Hf 2.13; Hf 2.17; O 2.52; O 2.68; O 2.72; O 2.78; O 2.79", "and_after_A": "Hf 2.10; Hf 2.18; Hf 2.25; O 2.41; O 2.54; O 2.65; O 2.76; O 2.79"}, "electrons_that_the_electrode's_own_atoms_gain_at_the_bottom_and_top_by_Bader": [0.14, 0.08], "cation_planes_from_the_bottom": {"height_A": [0.0, 2.95, 5.92, 8.85, 11.79, 14.7], "cations'_offset_above_their_layer's_anions_A": [0.11, 0.14, 0.2, 0.2, 0.2, 0.26], "that_offset_in_the_bulk_A": [0.17, 0.17, 0.17, 0.17, 0.17, 0.17], "states_at_the_Fermi_level_per_eV_and_cation": [0.13, 0.26, 0.32, 0.027, 0.0078, 0.14], "cations'_mean_Bader_charge_e": [2.56, 2.56, 2.54, 2.66, 2.66, 2.5], "that_offset_without_the_defect_A": [0.16, 0.18, 0.18, 0.18, 0.18, 0.23], "the_defect's_shift_of_the_bands_against_the_Fermi_level_eV": [-0.13, -0.34, -0.36, -0.31, -0.16, -0.03]}}, "r²SCAN+rVV10_structure": {"formula": "O47Hf24Ru42", "cell_A": [[-3.471, 6.199, 0.0], [-7.237, 0.0, 0.0], [1.029, -1.293, 30.781]], "only_these_atoms_are_printed": "those within 4.5 Å of the defect", "the_emptied_site_x_y_z_A": [-4.1, 2.55, 4.67], "atoms_x_y_z_A": "O -3.49 1.99 0.57; O -4.55 3.74 1.98; O -6.78 6.18 2.10; O -1.82 3.22 2.32; Hf -3.51 2.03 2.72; Hf -7.26 2.09 2.93; O -5.41 1.21 2.96; Hf -8.61 5.27 3.03; Hf -5.13 5.31 3.12; O -6.91 4.09 3.55; O -1.81 1.23 3.86; O -3.19 5.08 3.94; O -8.04 5.81 5.00; O -6.83 2.10 5.10; O -5.33 5.32 5.27; O -8.99 3.27 5.68; Hf -7.00 4.12 5.75; Hf -3.50 4.26 5.88; Hf -1.46 1.18 5.95; Hf -5.20 1.20 6.09; O -6.94 0.00 6.48; O -5.16 3.27 6.71; O -3.25 1.02 6.85; O -3.05 4.21 8.01; O -5.36 1.21 8.20; Hf -4.89 3.28 8.87"}, "run_times": ["r²SCAN+rVV10 relaxation of the film's bulk crystal in VASP (12 atoms): 676 s on 32 vCPUs (AMD EPYC).", "r²SCAN+rVV10, PBEsol, LDA, RPBE, TASK band edges of the film's bulk crystal in VASP (12 atoms): 71 s on 32 vCPUs (AMD EPYC).", "HSE06 band edges of the film's bulk crystal in VASP (12 atoms): 1,942 s on 32 vCPUs (AMD EPYC).", "r²SCAN+rVV10 Berry phases and PBEsol optical permittivity of the film's bulk crystal in VASP (12 atoms): 841 s on 32 vCPUs (AMD EPYC).", "r²SCAN+rVV10 relaxation of an electrode's bulk crystal in VASP (2 atoms): 217 s on 16 vCPUs (AMD EPYC).", "r²SCAN+rVV10 relaxation and single points of a molecule in VASP (2 atoms): 313 s on 16 vCPUs (AMD EPYC).", "search for an interface's structure with the learned potential PET-MAD, 2 runs (78 atoms): 423 to 440 s each on 32 vCPUs (AMD EPYC).", "first relaxation of a capacitor with the learned potential PET-MAD, 5 runs (90 to 114 atoms): 12 to 22 s each on 8 vCPUs (AMD EPYC, Intel Xeon).", "r²SCAN+rVV10 relaxation of a capacitor in VASP, with steps from PET-MAD, 9 runs (90 to 114 atoms): 1,089 to 3,661 s each on 32 vCPUs (AMD EPYC, Intel Xeon).", "search for a defect's site with the learned potential PET-MAD (114 atoms): 73 s on 32 vCPUs (Intel Xeon).", "r²SCAN+rVV10 single point of a capacitor in VASP, with Bader charges by critic2, 2 runs (113 to 114 atoms): 981 to 1,124 s each on 32 vCPUs (AMD EPYC, Intel Xeon).", "PBEsol, LDA, RPBE single points of a capacitor in VASP, 2 runs (113 to 114 atoms): 771 to 890 s each on 32 vCPUs (AMD EPYC, Intel Xeon).", "PBEsol single point of a capacitor in VASP, 2 runs (113 to 114 atoms): 687 to 1,226 s each on 32 vCPUs (AMD EPYC).", "r²SCAN+rVV10 single point of a capacitor with spin in VASP, with no result: 16,229 s on 32 vCPUs (Intel Xeon).", "r²SCAN+rVV10 single point of a capacitor with spin in VASP (114 atoms): 2,853 s on 32 vCPUs (Intel Xeon).", "TASK single point of a capacitor in VASP (114 atoms): 1,049 s on 32 vCPUs (AMD EPYC).", "r²SCAN+rVV10 band edges and Berry phase of a crystal that repeats the film's middle in VASP (12 atoms): 80 s on 32 vCPUs (Intel Xeon)."]}